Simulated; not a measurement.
{"formula": "Ca2Zn3Bi4", "space_group": "Cmce", "property": "Bader charges", "method": {"name": "r²SCAN+rVV10, with Bader's analysis of the density", "program": "our DFT code", "known_error": "In our tests on over 100 crystals, our DFT code's and VASP's mean charges of an element differed by 0.01 e in the median, and by about 0.3 e at most, in perchlorates, where our DFT code's match a calculation with all the electrons."}, "notes": ["Sites are numbered by element in the order of the structure's list, and are given only where an element's atoms differ by 0.05 e or more.", "A Bader charge is not an oxidation state: in a salt it's usually smaller, and in an alloy it also counts how the atoms share the space.", "Our own script averages the atoms' charges, and gives any maximum of the density on a bond between two like atoms of a non-metal or metalloid to those atoms.", "Electrons between the atoms, as in an electride, count as an atom's unless the density has a maximum there.", "The values leave out spin–orbit coupling."], "values": {"mean_charges_e": {"Ca": 1.4, "Zn": 0.14, "Bi": -0.8}, "charges_of_unlike_sites_e": {"Zn1": 0.24, "Zn2": 0.09, "Bi1": -0.73, "Bi2": -0.88}, "mean_basin_volumes_Å3": {"Ca": 15.7, "Zn": 18.1, "Bi": 36.9}}, "structure": {"cell": {"a": 6.725, "b": 15.948, "c": 8.695}, "sites": [["Ca", "8f", 0, 0.12, 0.4244], ["Zn", "4a", 0, 0, 0], ["Zn", "8e", 0.25, 0.2785, 0.25], ["Bi", "8e", 0.25, 0.4511, 0.25], ["Bi", "8f", 0, 0.1871, 0.0608]], "relaxed_in": "r²SCAN+rVV10", "starting_structure": "a guess, made by putting other elements into a known structure and scaling its cell"}, "ground_state": {"method": "r²SCAN+rVV10", "program": "our DFT code", "energy_above_hull_meV_per_atom": 90, "magnetic_order": "none"}, "run_times": {"this_property": ["Our DFT code, r²SCAN+rVV10 single point with Bader charges (18 atoms, 240 k-points): 22 s on 16 vCPUs (AMD EPYC)."]}}